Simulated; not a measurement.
{"material": "P-3m1 CaZn₂P₂(0001) on P-3m1 TiS₂(0001)", "family": "junctions of semiconductors and insulators", "design": {"substrate": "TiS2", "film": "CaZn2P2", "fit": 1}, "method": "One abrupt interface between two stoichiometric slabs in vacuum, at 0 K, with the film strained to the substrate. Indices are on the axes of each space group's standard setting. Each crystal was relaxed beforehand in r²SCAN+rVV10 in VASP. The learned potential PET-MAD ranked its faces and endings, and with D3 chose the arrangement, and but for magnetic metals and some other magnets set the film's thinning and inner displacements and each slab's far face, which DFT holds as they are. r²SCAN+rVV10 in our DFT code (PAW, 480 eV, dipole correction) relaxed up to 6 Å on each side of the interface, and the same atoms of each slab alone, for up to three pairs of endings. The values are those of the pair with the highest work of separation less the cost of its two cuts, which is the potential's less what the bare slabs gain in DFT. Band edges are those of the unstrained bulk crystals in HSE06, plus any spin–orbit shift from r²SCAN in VASP, lined up by the atoms' potentials in each slab's middle, and followed to the interface along any field there.", "check_against_measurements": {"summary": "The valence offsets were compared with published measurements on 103 pairs, whatever face was measured, and the conduction offsets on 40, many of them derived from measured gaps. They were 0.91 and 0.93 eV off (root mean square). Half of the valence offsets were within 0.38 eV, but 19 missed by over 1 eV, and the worst by 3.9 eV. Sorted afterwards, those with a face that is said to be made neutral by a partly filled plane, or with a warning of a field, did no better than predicting no change, and those with a gap of over 6 eV were about 1.2 eV off. The work and the dipole are unchecked. About a fifth of the library was added after this comparison: most of its magnets, ordered alloys and semimetals, every crystal of over 24 atoms, and those with Pr, Nd or a noble gas.", "properties": {"valence offset": {"bar": "missed, with a mean error in a change of 0.92 eV, against a bar of 0.35 and 1.76 for predicting no change", "least_change_taken_as_resolved": "0.95 eV"}, "conduction offset": {"bar": "missed, with a mean error in a change of 0.70 eV, against a bar of 0.35 and 1.42 for predicting no change", "least_change_taken_as_resolved": "0.95 eV"}}}, "warnings": ["Nothing tests how far the two crystals would react in time, or whether this interface could be grown. Other faces, endings or oxygen contents can give very different values."], "caution": "Some of these results are doubtful; see the notes after them.", "substrate": {"formula": "TiS2", "space_group": "P-3m1", "lattice_lengths_A": [3.412, 3.412, 5.724], "face": "(0001)", "cells_in_the_ending": 1, "outer_planes_before_relaxing": "S, Ti at 1.4 Å, S at 2.8 Å", "on_the_relaxed_bare_face": "each element's outermost atom lies at a depth of 0.0 Å for S and 1.4 Å for Ti", "hse06_gap_eV": 0.61, "r2scan_rvv10_gap_without_spin_orbit_coupling_eV": 0.12, "spin_orbit_coupling_included": false, "bare_ionisation_energy_eV": 6.28, "bare_electron_affinity_eV": 5.67}, "film": {"formula": "CaZn2P2", "space_group": "P-3m1", "lattice_lengths_A": [4.004, 4.004, 6.79], "face": "(0001)", "cells_in_the_ending": 1, "outer_planes_before_relaxing": "Zn, P at 0.7 Å, Ca at 2.5 Å", "on_the_relaxed_bare_face": "each element's outermost atom lies at a depth of 0.0 Å for Zn, 0.4 Å for P and 2.3 Å for Ca", "note": "The lattice lengths are the unstrained crystal's, and the bare levels the strained film's.", "hse06_gap_eV": 1.5, "r2scan_rvv10_gap_without_spin_orbit_coupling_eV": 1.08, "spin_orbit_coupling_included": true, "bare_ionisation_energy_eV": 4.75, "bare_electron_affinity_eV": 3.26}, "fit": "3 cells of CaZn₂P₂(0001) on 4 of TiS₂(0001), with [01-10] along [11-20], in 40.3 Å² and 108 atoms; the film is strained by −1.6% and −1.6% in the plane and +1.0% along its normal", "values": {"valence_offset_eV": 0.18, "conduction_offset_eV": 1.06, "work_of_separation_J_per_m2": 0.56, "shortest_distance_across_A": 2.64, "interface_dipole_eV": -1.35, "alignment": "staggered (type II), with the lower conduction edge in TiS₂ and the higher valence edge in CaZn₂P₂"}, "standard_errors": {"valence_offset_eV": 0.2, "conduction_offset_eV": 0.2, "interface_dipole_eV": 0.2}, "definitions": {"valence_offset_eV": "The film's valence edge less the substrate's.", "conduction_offset_eV": "The film's conduction edge less the substrate's.", "work_of_separation_J_per_m2": "The energy to part the interface into two relaxed slabs, with the film still strained.", "shortest_distance_across_A": "The shortest distance between an atom of the substrate and one of the film.", "interface_dipole_eV": "How far joining raises the film's levels against the substrate's, from where a common vacuum level puts them.", "standard_errors": "Rough allowances for tied endings, a field in a slab, charge in r²SCAN's bands or a semimetal's gap on the k-mesh. They aren't statistical, and leave out the method's own error."}, "search": ["the learned potential PET-MAD, with D3's dispersion, relaxed 32 placings, and has a work of separation of 0.82 J/m² for this one", "TiS₂ ends, before relaxing and in one cell of its face, in S, Ti at 1.4 Å, S at 2.8 Å", "CaZn₂P₂ ends, before relaxing and in one cell of its face, in Zn, P at 0.7 Å, Ca at 2.5 Å"], "other_endings": [], "bonding": "shortest distance across 2.64 Å (Zn–S, the film's atom first); contacts within 1.17 times their covalent radii and 0.7 Å of both atoms' shortest: Zn–S 2.5 per nm² at 2.64 Å", "structure": {"cell_A": [[6.824, 0.0, 0.0], [-3.412, 5.91, 0.0], [0.0, 0.0, 61.44]], "symbols": "S Ti S S Ti S S Ti S S Ti S S Ti S S Ti S S Ti S S Ti S S Ti S S Ti S S Ti S S Ti S S Ti S S Ti S S Ti S S Ti S Zn P Ca P Zn Zn P Ca P Zn Zn P Ca P Zn Zn P Ca P Zn Zn P Ca P Zn Zn P Ca P Zn Zn P Ca P Zn Zn P Ca P Zn Zn P Ca P Zn Zn P Ca P Zn Zn P Ca P Zn Zn P Ca P Zn", "substrate_atoms": 48, "positions_from_the_learned_potential_A": [[1.7, 0.98, 6.86], [3.41, 5.9, 8.27], [-0.0, 1.97, 9.68], [1.71, 0.98, 12.59], [0.0, 0.0, 13.99], [-0.0, 1.97, 15.4], [1.71, 0.98, 18.31], [0.0, 0.0, 19.72], [-0.0, 1.97, 21.12], [1.71, 0.98, 24.02], [-3.4, 5.9, 25.42], [0.07, 1.96, 26.88], [-0.0, 3.93, 6.86], [5.11, 2.94, 8.27], [-1.71, 4.92, 9.68], [-0.0, 3.94, 12.59], [-1.71, 2.96, 13.99], [-1.71, 4.93, 15.4], [-0.0, 3.94, 18.31], [-1.71, 2.96, 19.72], [-1.71, 4.93, 21.12], [0.02, 3.93, 24.02], [-1.69, 2.95, 25.41], [-1.71, 4.88, 26.88], [5.12, 0.98, 6.86], [-0.0, 5.9, 8.27], [3.41, 1.97, 9.68], [5.12, 0.98, 12.59], [3.41, -0.0, 13.99], [3.41, 1.97, 15.4], [5.12, 0.98, 18.31], [3.41, -0.0, 19.72], [3.41, 1.97, 21.12], [5.15, 0.96, 24.02], [0.02, 5.91, 25.4], [3.43, 1.96, 26.77], [3.41, 3.93, 6.86], [1.7, 2.94, 8.27], [1.7, 4.92, 9.68], [3.41, 3.94, 12.59], [1.71, 2.96, 13.99], [1.71, 4.93, 15.4], [3.41, 3.94, 18.31], [1.71, 2.96, 19.72], [1.71, 4.93, 21.12], [3.44, 3.95, 24.02], [1.73, 2.94, 25.4], [1.7, 4.96, 26.88], [-3.38, 5.88, 54.58], [-2.24, 3.91, 54.21], [-1.1, 5.89, 52.28], [-3.38, 5.89, 50.49], [-2.24, 3.92, 49.78], [-3.38, 5.89, 47.97], [-2.24, 3.92, 47.25], [-1.1, 5.89, 45.45], [-3.38, 5.89, 43.64], [-2.24, 3.92, 42.92], [-3.38, 5.89, 41.11], [-2.24, 3.92, 40.39], [-1.1, 5.89, 38.59], [-3.38, 5.89, 36.78], [-2.24, 3.92, 36.06], [-3.38, 5.89, 34.26], [-2.24, 3.92, 33.57], [-1.1, 5.9, 31.69], [-3.38, 5.89, 30.01], [-2.21, 3.98, 29.3], [3.45, 1.94, 54.58], [1.17, 5.88, 54.21], [-1.1, 1.95, 52.28], [3.45, 1.95, 50.49], [1.18, 5.89, 49.78], [3.45, 1.95, 47.97], [1.17, 5.89, 47.25], [-1.1, 1.95, 45.45], [3.45, 1.95, 43.64], [1.18, 5.89, 42.92], [3.45, 1.95, 41.11], [1.17, 5.89, 40.39], [-1.1, 1.95, 38.59], [3.45, 1.95, 36.78], [1.18, 5.89, 36.06], [3.45, 1.95, 34.26], [1.17, 5.89, 33.57], [-1.12, 1.95, 31.7], [3.44, 1.95, 29.85], [1.2, 5.83, 29.3], [0.03, 3.91, 54.58], [1.17, 1.94, 54.21], [2.31, 3.92, 52.28], [0.04, 3.92, 50.49], [1.18, 1.95, 49.78], [0.04, 3.92, 47.97], [1.17, 1.95, 47.25], [2.31, 3.92, 45.45], [0.04, 3.92, 43.64], [1.18, 1.95, 42.92], [0.04, 3.92, 41.11], [1.17, 1.95, 40.39], [2.31, 3.92, 38.59], [0.04, 3.92, 36.78], [1.18, 1.95, 36.06], [0.04, 3.92, 34.26], [1.17, 1.95, 33.57], [2.31, 3.9, 31.69], [0.03, 3.92, 30.0], [1.1, 1.95, 29.29]], "relaxed_positions_A": [[1.7, 0.98, 6.86], [3.41, 5.9, 8.27], [-0.0, 1.97, 9.68], [1.71, 0.98, 12.59], [0.0, 0.0, 13.99], [0.0, 1.97, 15.4], [1.71, 0.98, 18.31], [0.0, 0.0, 19.72], [0.0, 1.97, 21.12], [1.71, 0.98, 24.02], [-3.4, 5.91, 25.41], [0.05, 1.96, 26.87], [-0.0, 3.93, 6.86], [5.11, 2.94, 8.27], [-1.71, 4.92, 9.68], [0.0, 3.94, 12.59], [-1.71, 2.96, 13.99], [-1.71, 4.93, 15.4], [0.0, 3.94, 18.31], [-1.71, 2.96, 19.72], [-1.71, 4.93, 21.12], [0.02, 3.94, 24.01], [-1.71, 2.97, 25.4], [-1.71, 4.89, 26.87], [5.12, 0.98, 6.86], [-0.0, 5.9, 8.27], [3.41, 1.97, 9.68], [5.12, 0.98, 12.59], [3.41, 0.0, 13.99], [3.41, 1.97, 15.4], [5.12, 0.98, 18.31], [3.41, 0.0, 19.72], [3.41, 1.97, 21.12], [5.14, 0.97, 24.02], [0.03, 5.91, 25.4], [3.43, 1.97, 26.76], [3.41, 3.93, 6.86], [1.7, 2.94, 8.27], [1.7, 4.92, 9.68], [3.41, 3.94, 12.59], [1.71, 2.96, 13.99], [1.71, 4.93, 15.4], [3.41, 3.94, 18.31], [1.71, 2.96, 19.72], [1.71, 4.93, 21.12], [3.43, 3.95, 24.02], [1.72, 2.93, 25.41], [1.7, 4.96, 26.87], [-3.39, 5.88, 54.64], [-2.25, 3.91, 54.26], [-1.11, 5.88, 52.34], [-3.38, 5.88, 50.55], [-2.25, 3.91, 49.84], [-3.38, 5.89, 48.03], [-2.25, 3.92, 47.31], [-1.11, 5.88, 45.5], [-3.38, 5.88, 43.7], [-2.25, 3.91, 42.98], [-3.38, 5.89, 41.17], [-2.25, 3.92, 40.45], [-1.11, 5.88, 38.65], [-3.38, 5.88, 36.84], [-2.25, 3.91, 36.12], [-3.38, 5.89, 34.31], [-2.25, 3.92, 33.61], [-1.1, 5.9, 31.76], [-3.38, 5.89, 30.04], [-2.22, 3.98, 29.32], [3.44, 1.94, 54.64], [1.16, 5.88, 54.26], [-1.11, 1.94, 52.34], [3.44, 1.94, 50.55], [1.17, 5.88, 49.84], [3.44, 1.95, 48.03], [1.17, 5.89, 47.31], [-1.11, 1.94, 45.5], [3.44, 1.94, 43.7], [1.17, 5.88, 42.98], [3.44, 1.95, 41.17], [1.17, 5.89, 40.45], [-1.11, 1.94, 38.65], [3.44, 1.94, 36.84], [1.17, 5.88, 36.12], [3.44, 1.95, 34.31], [1.17, 5.89, 33.61], [-1.13, 1.95, 31.76], [3.44, 1.95, 29.84], [1.2, 5.84, 29.31], [0.03, 3.91, 54.64], [1.16, 1.94, 54.26], [2.3, 3.91, 52.34], [0.03, 3.91, 50.55], [1.17, 1.94, 49.84], [0.03, 3.92, 48.03], [1.17, 1.95, 47.31], [2.3, 3.91, 45.5], [0.03, 3.91, 43.7], [1.17, 1.94, 42.98], [0.03, 3.92, 41.17], [1.17, 1.95, 40.45], [2.3, 3.91, 38.65], [0.03, 3.91, 36.84], [1.17, 1.94, 36.12], [0.03, 3.92, 34.31], [1.16, 1.95, 33.61], [2.31, 3.9, 31.76], [0.03, 3.92, 30.01], [1.1, 1.95, 29.32]], "largest_force_eV_per_A": 0.011}, "notes_on_the_results": {"warnings": ["The slab of CaZn₂P₂ carries a field, by which its levels are put 0.12 eV higher at the interface than in its middle. The values are less sure for that.", "In r²SCAN's narrower gaps the two crystals' bands overlap, so charge that passes between them may make the offsets too small."]}, "run_times": ["structure search with the learned potential PET-MAD and D3 (108 atoms): 130 s on 16 vCPUs (AMD EPYC).", "r²SCAN+rVV10 potentials and edges of a bulk crystal in our DFT code, 2 runs (3 to 5 atoms): 6 to 9 s each on 16 vCPUs (AMD EPYC, Intel Xeon).", "HSE06 band edges of a bulk crystal in our DFT code, 2 runs (3 to 5 atoms): 8 to 12 s each on 16 vCPUs (AMD EPYC, Intel Xeon).", "r²SCAN+rVV10 relaxation of a slab in our DFT code, 3 runs (48 to 108 atoms): 19 to 1,074 s each on 16 vCPUs (AMD EPYC, Intel Xeon).", "r²SCAN+rVV10 single point of a slab in our DFT code, 3 runs (48 to 108 atoms): 13 to 135 s each on 16 vCPUs (AMD EPYC, Intel Xeon)."]}